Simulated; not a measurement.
{"material": "C2/m Nb₂Se(001) on F-43m InP(110)", "family": "metals on semiconductors and insulators", "design": {"substrate": "InP", "film": "Nb2Se", "fit": 1}, "method": "One abrupt interface between two stoichiometric slabs in vacuum, at 0 K, with the film strained to the substrate. Indices are on the axes of each space group's standard setting. Each crystal was relaxed beforehand in r²SCAN+rVV10 in VASP. The learned potential PET-MAD ranked its faces and endings, and with D3 chose the arrangement, and but for magnetic metals and some other magnets set the film's thinning and inner displacements and each slab's far face, which DFT holds as they are. r²SCAN+rVV10 in our DFT code (PAW, 480 eV, dipole correction) relaxed up to 6 Å on each side of the interface, and the same atoms of each slab alone, for up to three pairs of endings. The values are those of the pair with the highest work of separation less the cost of its two cuts, which is the potential's less what the bare slabs gain in DFT. Band edges are those of the unstrained bulk crystals in HSE06, plus any spin–orbit shift from r²SCAN in VASP, lined up by the atoms' potentials in each slab's middle, and followed to the interface along any field there.", "check_against_measurements": {"summary": "The barriers were compared with published measurements on 249 pairs, whatever face was measured and with a pair's two barriers related by its measured gap, and were 0.45 eV off for electrons and 0.53 for holes (root mean square), with the largest misses on wide gaps. Their differences between two substrates under one metal beat predicting none, though for electrons only narrowly without the gaps of over 5 eV, but those between two metals on one substrate didn't: they were 0.44 eV off against 0.38, though 70% of those measured at 0.2 eV or more had the right sign. The works were compared with those of 62 pairs, mostly from liquid drops on ceramics or glass and then raised by 28% (the median by which the solid metals' calculated surface energies exceed their liquids' measured surface tensions), and were 0.76 J/m² too high on average, most of all on nitrides, SiC and diamond, and their differences were worse than predicting none (1.04 against 0.54 J/m²). The dipole is unchecked. Where two metals' barriers were calculated to differ by 0.65 eV or more, the measured difference was typically a third of that, so a ranking of metals is the calculation's, and may not hold in real contacts. The 25 electron barriers that were calculated at 0.6 eV or less, with 1.5 eV or more for holes, were 0.5 eV too low on average. About a fifth of the library was added after this comparison: most of its magnets, ordered alloys and semimetals, every crystal of over 24 atoms, and those with Pr, Nd or a noble gas. Eleven electron barriers with those metals, seven of them Cr's, were then 0.77 eV off, or 0.43 without Cr on BN, which was 2.2 eV too low. Three more were stopped unfinished.", "properties": {"electron barrier": {"bar": "missed, with an error in a change of substrate of 0.63 eV, against a bar of 0.40 and 1.31 for predicting no change", "least_change_taken_as_resolved": "0.65 eV"}, "hole barrier": {"bar": "missed, with an error in a change of substrate of 0.80 eV, against a bar of 0.40 and 1.71 for predicting no change", "least_change_taken_as_resolved": "0.8 eV"}}, "failed": {"a barrier's change between two metals on one substrate": "an error of 0.44 eV, against a bar of 0.40 and 0.38 for predicting no change", "work of separation": "an error in a change of 1.04 J/m², against a bar of 0.45 and 0.54 for predicting no change"}}, "known_limit": "Against measurements of liquid metals on crystals with a gap, this method's works of separation did worse than predicting no change. They are those of ideal, clean faces, and can be many times the measured ones, above all on diamond, SiC and nitrides. Our DFT code often warns that a k-mesh, which is shifted off Γ, lacks the crystal's symmetry. For 107 bulk crystals with that warning, the HSE06 gaps were within 0.1 eV of VASP's. Its effect on the slabs is untested.", "warnings": ["Nothing tests how far the two crystals would react in time, or whether this interface could be grown. Other faces, endings or oxygen contents can give very different values."], "substrate": {"formula": "InP", "space_group": "F-43m", "lattice_lengths_A": [5.886, 5.886, 5.886], "face": "(110)", "cells_in_the_ending": 1, "outer_planes_before_relaxing": "InP, InP at 2.1 Å", "on_the_relaxed_bare_face": "each element's outermost atom lies at a depth of 0.0 Å for P and 0.7 Å for In", "hse06_gap_eV": 1.38, "r2scan_rvv10_gap_without_spin_orbit_coupling_eV": 1.06, "spin_orbit_coupling_included": true, "bare_ionisation_energy_eV": 5.61, "bare_electron_affinity_eV": 4.23}, "film": {"formula": "Nb2Se", "space_group": "C2/m", "lattice_lengths_A": [13.995, 3.426, 9.312], "face": "(001)", "cells_in_the_ending": 1, "outer_planes_before_relaxing": "NbSe, Se at 0.6 Å, Nb₂ at 2.3 Å, Nb at 2.6 Å", "on_the_relaxed_bare_face": "each element's outermost atom lies at a depth of 0.0 Å for Se and 0.2 Å for Nb", "note": "The lattice lengths are the unstrained crystal's, and the bare levels the strained film's.", "bare_work_function_eV": 3.66}, "fit": "4 cells of Nb₂Se(001) on 4 of InP(110), with [110] along [1-1-2], in 98.0 Å² and 184 atoms; the film is strained by +4.5% and −2.2% in the plane and −0.7% along its normal", "values": {"electron_barrier_eV": 0.43, "hole_barrier_eV": 0.95, "work_of_separation_J_per_m2": 0.74, "shortest_distance_across_A": 2.62, "interface_dipole_eV": -1.01}, "standard_errors": {}, "definitions": {"electron_barrier_eV": "The substrate's conduction edge less the Fermi level.", "hole_barrier_eV": "The Fermi level less the substrate's valence edge.", "work_of_separation_J_per_m2": "The energy to part the interface into two relaxed slabs, with the film still strained.", "shortest_distance_across_A": "The shortest distance between an atom of the substrate and one of the film.", "interface_dipole_eV": "How far joining raises the film's levels against the substrate's, from where a common vacuum level puts them."}, "search": ["the learned potential PET-MAD, with D3's dispersion, relaxed 32 placings, and has a work of separation of 0.83 J/m² for this one", "InP ends, before relaxing and in one cell of its face, in InP, InP at 2.1 Å", "Nb₂Se ends, before relaxing and in one cell of its face, in NbSe, Se at 0.6 Å, Nb₂ at 2.3 Å, Nb at 2.6 Å"], "other_endings": [], "bonding": "shortest distance across 2.62 Å (Nb–P, the film's atom first); contacts within 1.17 times their covalent radii and 0.7 Å of both atoms' shortest: Nb–P 3.1 per nm² at 2.62–2.81 Å, Nb–In 2.0 per nm² at 2.93–3.17 Å", "structure": {"cell_A": [[4.162, 5.886, 0.0], [-12.486, 5.886, 0.0], [0.0, 0.0, 53.76]], "symbols": "In P In P In P In P In P In P In P In P In P In P In P In P In P In P In P In P In P In P In P In P In P In P In P In P In P In P In P In P In P In P In P In P In P In P In P In P In P In P In P In P In P In P In P In P Nb Se Se Nb Nb Nb Nb Nb Nb Se Se Nb Nb Se Se Nb Nb Nb Nb Nb Nb Se Se Nb Nb Se Se Nb Nb Nb Nb Nb Nb Se Se Nb Nb Se Se Nb Nb Nb Nb Nb Nb Se Se Nb Nb Se Se Nb Nb Nb Nb Nb Nb Se Se Nb Nb Se Se Nb Nb Nb Nb Nb Nb Se Se Nb Nb Se Se Nb Nb Nb Nb Nb Nb Se Se Nb Nb Se Se Nb Nb Nb Nb Nb Nb Se Se Nb", "substrate_atoms": 88, "positions_from_the_learned_potential_A": [[-8.33, 5.47, 7.75], [-6.24, 10.12, 7.09], [-6.24, 8.82, 9.31], [-8.32, 7.35, 9.41], [-8.32, 5.87, 11.5], [-6.24, 10.27, 11.44], [-6.24, 8.83, 13.55], [-8.32, 7.36, 13.55], [-8.32, 5.89, 15.63], [-6.24, 10.3, 15.63], [-6.24, 8.83, 17.71], [-8.32, 7.36, 17.71], [-8.32, 5.89, 19.79], [-6.24, 10.3, 19.79], [-6.24, 8.83, 21.87], [-8.32, 7.36, 21.87], [-8.28, 5.93, 23.95], [-6.18, 10.32, 23.98], [-6.16, 9.03, 26.2], [-8.24, 7.57, 25.94], [-8.23, 5.85, 27.71], [-6.2, 10.58, 28.28], [-4.16, 5.47, 7.75], [-6.24, 4.23, 7.09], [-2.08, 8.82, 9.31], [-4.16, 7.35, 9.41], [-4.16, 5.87, 11.5], [-6.24, 4.38, 11.44], [-2.08, 8.83, 13.55], [-4.16, 7.36, 13.55], [-4.16, 5.89, 15.63], [-6.24, 4.41, 15.63], [-2.08, 8.83, 17.71], [-4.16, 7.36, 17.71], [-4.16, 5.89, 19.79], [-6.24, 4.41, 19.79], [-2.08, 8.83, 21.87], [-4.16, 7.36, 21.87], [-4.2, 5.88, 23.93], [-6.25, 4.38, 24.0], [-2.06, 8.73, 26.05], [-4.2, 7.39, 26.04], [-4.17, 5.55, 27.73], [-6.3, 4.3, 28.15], [-8.33, 11.35, 7.75], [2.08, 4.23, 7.09], [-10.4, 8.82, 9.31], [0.0, 1.47, 9.41], [-8.32, 11.75, 11.5], [2.08, 4.38, 11.44], [-10.41, 8.83, 13.55], [0.0, 1.47, 13.55], [0.0, 0.0, 15.63], [2.08, 4.41, 15.63], [-10.41, 8.83, 17.71], [0.0, 1.47, 17.71], [0.0, 0.0, 19.79], [2.08, 4.41, 19.79], [-10.41, 8.83, 21.87], [0.0, 1.47, 21.87], [-8.29, 11.75, 23.92], [2.09, 4.43, 23.91], [2.07, 3.04, 26.04], [0.04, 1.49, 25.93], [-0.11, 0.21, 28.13], [2.16, 4.31, 28.2], [-0.0, 5.47, 7.75], [-2.08, 4.23, 7.09], [-2.08, 2.93, 9.31], [0.0, 7.35, 9.41], [0.0, 5.87, 11.5], [-2.08, 4.38, 11.44], [-2.08, 2.94, 13.55], [0.0, 7.36, 13.55], [0.0, 5.89, 15.63], [-2.08, 4.41, 15.63], [-2.08, 2.94, 17.71], [0.0, 7.36, 17.71], [0.0, 5.89, 19.79], [-2.08, 4.41, 19.79], [-2.08, 2.94, 21.87], [0.0, 7.36, 21.87], [-0.04, 5.82, 23.91], [-2.15, 4.37, 23.97], [-2.15, 2.74, 25.95], [-0.08, 7.15, 26.1], [-0.1, 5.29, 27.89], [-2.29, 3.96, 28.17], [-1.42, 2.25, 46.44], [3.51, 5.57, 46.67], [0.94, 3.37, 46.26], [1.68, 5.55, 44.65], [0.01, 1.22, 44.41], [-0.66, 4.11, 44.22], [3.27, 4.92, 42.35], [-1.59, 1.87, 42.15], [0.9, 3.38, 41.93], [1.68, 5.64, 40.37], [-0.92, 3.47, 39.96], [-0.15, 0.89, 39.81], [-1.26, 2.57, 37.52], [3.66, 5.87, 37.36], [1.07, 3.71, 36.95], [1.85, 5.97, 35.39], [0.17, 1.6, 35.17], [-0.53, 4.45, 34.98], [3.39, 5.29, 33.14], [-1.46, 2.28, 32.92], [1.1, 3.77, 32.74], [1.83, 6.12, 31.1], [-0.63, 3.86, 30.8], [0.04, 1.27, 30.86], [-4.54, 3.72, 46.44], [0.38, 7.04, 46.67], [-2.18, 4.84, 46.26], [-1.44, 7.03, 44.65], [-3.12, 2.69, 44.41], [-3.78, 5.58, 44.22], [0.15, 6.39, 42.35], [-4.71, 3.34, 42.15], [-2.23, 4.85, 41.93], [-1.44, 7.11, 40.37], [-4.04, 4.95, 39.96], [-3.27, 2.36, 39.81], [-4.39, 4.04, 37.52], [0.54, 7.35, 37.36], [-2.06, 5.18, 36.95], [-1.27, 7.44, 35.39], [-2.95, 3.07, 35.17], [-3.65, 5.92, 34.97], [0.3, 6.76, 33.08], [-4.51, 3.72, 32.87], [-2.03, 5.29, 32.68], [-1.19, 7.55, 31.0], [-3.87, 5.41, 30.71], [-3.02, 2.88, 30.66], [-7.66, 5.19, 46.44], [-2.74, 8.51, 46.67], [-5.3, 6.31, 46.26], [-4.56, 8.5, 44.65], [-6.24, 4.16, 44.41], [-6.91, 7.05, 44.22], [-2.97, 7.86, 42.35], [-7.83, 4.81, 42.15], [-5.35, 6.32, 41.93], [-4.56, 8.58, 40.37], [-7.16, 6.42, 39.96], [-6.39, 3.84, 39.81], [-7.51, 5.51, 37.52], [-2.58, 8.82, 37.36], [-5.18, 6.65, 36.95], [-4.4, 8.92, 35.39], [-6.07, 4.54, 35.17], [-6.77, 7.38, 34.98], [-2.79, 8.22, 33.05], [-7.68, 5.17, 32.87], [-5.19, 6.73, 32.67], [-4.39, 8.93, 31.06], [-7.07, 6.74, 30.65], [-6.2, 4.21, 30.74], [-10.78, 6.66, 46.44], [-5.86, 9.98, 46.67], [-8.42, 7.78, 46.26], [-7.68, 9.97, 44.65], [-9.36, 5.63, 44.41], [-10.03, 8.52, 44.22], [-6.09, 9.33, 42.35], [-10.96, 6.28, 42.15], [-8.47, 7.79, 41.93], [-7.68, 10.06, 40.37], [-10.28, 7.89, 39.96], [-9.51, 5.31, 39.81], [-10.63, 6.99, 37.52], [-5.7, 10.29, 37.36], [-8.3, 8.12, 36.95], [-7.52, 10.39, 35.39], [-9.19, 6.01, 35.17], [-9.89, 8.85, 34.98], [-5.93, 9.66, 33.08], [-10.78, 6.62, 32.93], [-8.31, 8.16, 32.67], [-7.62, 10.4, 31.18], [-10.11, 8.14, 30.7], [-9.45, 5.56, 30.68]], "relaxed_positions_A": [[-8.33, 5.47, 7.75], [-6.24, 10.12, 7.09], [-6.24, 8.82, 9.31], [-8.32, 7.35, 9.41], [-8.32, 5.87, 11.5], [-6.24, 10.27, 11.44], [-6.24, 8.83, 13.55], [-8.32, 7.36, 13.55], [-8.32, 5.89, 15.63], [-6.24, 10.3, 15.63], [-6.24, 8.83, 17.71], [-8.32, 7.36, 17.71], [-8.32, 5.89, 19.79], [-6.24, 10.3, 19.79], [-6.24, 8.83, 21.87], [-8.32, 7.36, 21.87], [-8.28, 5.93, 23.96], [-6.19, 10.32, 23.98], [-6.16, 9.04, 26.21], [-8.25, 7.57, 25.95], [-8.26, 5.83, 27.72], [-6.22, 10.53, 28.33], [-4.16, 5.47, 7.75], [-6.24, 4.23, 7.09], [-2.08, 8.82, 9.31], [-4.16, 7.35, 9.41], [-4.16, 5.87, 11.5], [-6.24, 4.38, 11.44], [-2.08, 8.83, 13.55], [-4.16, 7.36, 13.55], [-4.16, 5.89, 15.63], [-6.24, 4.41, 15.63], [-2.08, 8.83, 17.71], [-4.16, 7.36, 17.71], [-4.16, 5.89, 19.79], [-6.24, 4.41, 19.79], [-2.08, 8.83, 21.87], [-4.16, 7.36, 21.87], [-4.19, 5.87, 23.93], [-6.25, 4.38, 24.0], [-2.06, 8.72, 26.06], [-4.2, 7.39, 26.02], [-4.17, 5.51, 27.66], [-6.31, 4.3, 28.16], [-8.33, 11.35, 7.75], [2.08, 4.23, 7.09], [-10.4, 8.82, 9.31], [0.0, 1.47, 9.41], [-8.32, 11.75, 11.5], [2.08, 4.38, 11.44], [-10.41, 8.83, 13.55], [0.0, 1.47, 13.55], [0.0, 0.0, 15.63], [2.08, 4.41, 15.63], [-10.41, 8.83, 17.71], [0.0, 1.47, 17.71], [0.0, 0.0, 19.79], [2.08, 4.41, 19.79], [-10.41, 8.83, 21.87], [0.0, 1.47, 21.87], [-8.3, 11.74, 23.92], [2.08, 4.42, 23.91], [2.05, 3.01, 26.04], [0.04, 1.44, 25.96], [-0.16, 0.15, 28.18], [2.12, 4.26, 28.21], [-0.0, 5.47, 7.75], [-2.08, 4.23, 7.09], [-2.08, 2.93, 9.31], [0.0, 7.35, 9.41], [0.0, 5.87, 11.5], [-2.08, 4.38, 11.44], [-2.08, 2.94, 13.55], [0.0, 7.36, 13.55], [0.0, 5.89, 15.63], [-2.08, 4.41, 15.63], [-2.08, 2.94, 17.71], [0.0, 7.36, 17.71], [0.0, 5.89, 19.79], [-2.08, 4.41, 19.79], [-2.08, 2.94, 21.87], [0.0, 7.36, 21.87], [-0.04, 5.82, 23.91], [-2.14, 4.36, 23.98], [-2.13, 2.72, 25.97], [-0.08, 7.16, 26.08], [-0.11, 5.27, 27.85], [-2.3, 3.95, 28.2], [-1.43, 2.25, 46.46], [3.49, 5.57, 46.69], [0.93, 3.37, 46.28], [1.67, 5.55, 44.67], [-0.01, 1.22, 44.43], [-0.68, 4.11, 44.24], [3.26, 4.92, 42.36], [-1.61, 1.86, 42.17], [0.88, 3.37, 41.94], [1.66, 5.64, 40.39], [-0.93, 3.47, 39.98], [-0.17, 0.89, 39.82], [-1.28, 2.57, 37.53], [3.65, 5.87, 37.38], [1.05, 3.71, 36.97], [1.83, 5.97, 35.41], [0.16, 1.6, 35.19], [-0.55, 4.44, 35.0], [3.43, 5.31, 33.16], [-1.43, 2.29, 32.95], [1.11, 3.82, 32.78], [1.86, 6.11, 31.13], [-0.64, 3.94, 30.82], [-0.0, 1.38, 30.83], [-4.55, 3.72, 46.46], [0.37, 7.04, 46.69], [-2.19, 4.84, 46.28], [-1.45, 7.03, 44.67], [-3.13, 2.69, 44.43], [-3.8, 5.58, 44.24], [0.14, 6.39, 42.36], [-4.73, 3.34, 42.17], [-2.24, 4.85, 41.94], [-1.46, 7.11, 40.39], [-4.05, 4.94, 39.98], [-3.29, 2.36, 39.82], [-4.4, 4.04, 37.53], [0.52, 7.34, 37.38], [-2.07, 5.18, 36.97], [-1.29, 7.44, 35.41], [-2.96, 3.07, 35.19], [-3.67, 5.91, 34.99], [0.33, 6.78, 33.12], [-4.51, 3.74, 32.91], [-2.03, 5.33, 32.75], [-1.18, 7.57, 31.05], [-3.85, 5.37, 30.76], [-2.94, 2.83, 30.69], [-7.68, 5.19, 46.46], [-2.75, 8.51, 46.69], [-5.32, 6.31, 46.28], [-4.57, 8.5, 44.67], [-6.25, 4.16, 44.43], [-6.92, 7.05, 44.24], [-2.98, 7.86, 42.36], [-7.85, 4.81, 42.17], [-5.36, 6.32, 41.94], [-4.58, 8.58, 40.39], [-7.17, 6.42, 39.98], [-6.41, 3.83, 39.82], [-7.52, 5.51, 37.53], [-2.6, 8.82, 37.38], [-5.19, 6.65, 36.97], [-4.41, 8.91, 35.41], [-6.08, 4.54, 35.19], [-6.79, 7.37, 35.0], [-2.75, 8.23, 33.09], [-7.68, 5.18, 32.91], [-5.19, 6.77, 32.72], [-4.37, 8.93, 31.1], [-7.05, 6.77, 30.68], [-6.21, 4.24, 30.77], [-10.8, 6.66, 46.46], [-5.87, 9.98, 46.69], [-8.44, 7.78, 46.28], [-7.7, 9.97, 44.67], [-9.37, 5.63, 44.43], [-10.04, 8.52, 44.24], [-6.11, 9.33, 42.36], [-10.97, 6.28, 42.17], [-8.48, 7.79, 41.94], [-7.7, 10.06, 40.39], [-10.3, 7.89, 39.98], [-9.53, 5.31, 39.82], [-10.64, 6.98, 37.53], [-5.72, 10.29, 37.38], [-8.31, 8.12, 36.97], [-7.53, 10.39, 35.41], [-9.21, 6.01, 35.19], [-9.91, 8.84, 35.0], [-5.91, 9.67, 33.1], [-10.79, 6.63, 32.95], [-8.3, 8.2, 32.72], [-7.59, 10.45, 31.2], [-10.09, 8.15, 30.73], [-9.4, 5.56, 30.67]], "largest_force_eV_per_A": 0.052}, "run_times": ["structure search with the learned potential PET-MAD and D3 (184 atoms): 329 s on 16 vCPUs (AMD EPYC).", "r²SCAN+rVV10 potentials and edges of a bulk crystal in our DFT code (2 atoms): 13 s on 16 vCPUs (Intel Xeon).", "HSE06 band edges of a bulk crystal in our DFT code (2 atoms): 19 s on 16 vCPUs (Intel Xeon).", "r²SCAN+rVV10 relaxation of a slab in our DFT code, 3 runs (88 to 184 atoms): 112 to 673 s each on 16 vCPUs (Intel Xeon).", "r²SCAN+rVV10 single point of a slab in our DFT code, 3 runs (88 to 184 atoms): 66 to 692 s each on 16 vCPUs (Intel Xeon)."]}